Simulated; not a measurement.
{"material": "Pm-3m MgAg(110) on I-42m Cu₂HgGeS₄(001)", "family": "metals on semiconductors and insulators", "design": {"substrate": "Cu2HgGeS4", "film": "MgAg", "fit": 1}, "method": "One abrupt interface between two stoichiometric slabs in vacuum, at 0 K, with the film strained to the substrate. Indices are on the axes of each space group's standard setting. Each crystal was relaxed beforehand in r²SCAN+rVV10 in VASP. The learned potential PET-MAD ranked its faces and endings, and with D3 chose the arrangement, and but for magnetic metals and some other magnets set the film's thinning and inner displacements and each slab's far face, which DFT holds as they are. r²SCAN+rVV10 in our DFT code (PAW, 480 eV, dipole correction) relaxed up to 6 Å on each side of the interface, and the same atoms of each slab alone, for up to three pairs of endings. The values are those of the pair with the highest work of separation less the cost of its two cuts, which is the potential's less what the bare slabs gain in DFT. Band edges are those of the unstrained bulk crystals in HSE06, plus any spin–orbit shift from r²SCAN in VASP, lined up by the atoms' potentials in each slab's middle, and followed to the interface along any field there.", "check_against_measurements": {"summary": "The barriers were compared with published measurements on 249 pairs, whatever face was measured and with a pair's two barriers related by its measured gap, and were 0.45 eV off for electrons and 0.53 for holes (root mean square), with the largest misses on wide gaps. Their differences between two substrates under one metal beat predicting none, though for electrons only narrowly without the gaps of over 5 eV, but those between two metals on one substrate didn't: they were 0.44 eV off against 0.38, though 70% of those measured at 0.2 eV or more had the right sign. The works were compared with those of 62 pairs, mostly from liquid drops on ceramics or glass and then raised by 28% (the median by which the solid metals' calculated surface energies exceed their liquids' measured surface tensions), and were 0.76 J/m² too high on average, most of all on nitrides, SiC and diamond, and their differences were worse than predicting none (1.04 against 0.54 J/m²). The dipole is unchecked. Where two metals' barriers were calculated to differ by 0.65 eV or more, the measured difference was typically a third of that, so a ranking of metals is the calculation's, and may not hold in real contacts. The 25 electron barriers that were calculated at 0.6 eV or less, with 1.5 eV or more for holes, were 0.5 eV too low on average. About a fifth of the library was added after this comparison: most of its magnets, ordered alloys and semimetals, every crystal of over 24 atoms, and those with Pr, Nd or a noble gas. Eleven electron barriers with those metals, seven of them Cr's, were then 0.77 eV off, or 0.43 without Cr on BN, which was 2.2 eV too low. Three more were stopped unfinished.", "properties": {"electron barrier": {"bar": "missed, with an error in a change of substrate of 0.63 eV, against a bar of 0.40 and 1.31 for predicting no change", "least_change_taken_as_resolved": "0.65 eV"}, "hole barrier": {"bar": "missed, with an error in a change of substrate of 0.80 eV, against a bar of 0.40 and 1.71 for predicting no change", "least_change_taken_as_resolved": "0.8 eV"}}, "failed": {"a barrier's change between two metals on one substrate": "an error of 0.44 eV, against a bar of 0.40 and 0.38 for predicting no change", "work of separation": "an error in a change of 1.04 J/m², against a bar of 0.45 and 0.54 for predicting no change"}}, "warnings": ["Spin–orbit coupling may close or invert Cu₂HgGeS₄'s gap, which these edges don't allow for, so they may be out by a few tenths of an eV.", "Nothing tests how far the two crystals would react in time, or whether this interface could be grown. Other faces, endings or oxygen contents can give very different values."], "caution": "Some of these results are doubtful; see the notes after them.", "substrate": {"formula": "Cu2HgGeS4", "space_group": "I-42m", "lattice_lengths_A": [5.491, 5.491, 10.44], "face": "(001)", "cells_in_the_ending": 1, "outer_planes_before_relaxing": "Cu, S₂ at 1.2 Å, HgGe at 2.6 Å (the cut goes through a plane of Cu₂, and leaves it partly filled, with Cu)", "on_the_relaxed_bare_face": "each element's outermost atom lies at a depth of 0.0 Å for Cu, 0.1 Å for S, 1.5 Å for Hg and 1.6 Å for Ge", "hse06_gap_eV": 1.08, "r2scan_rvv10_gap_without_spin_orbit_coupling_eV": 0.31, "spin_orbit_coupling_included": true, "bare_ionisation_energy_eV": 5.49, "bare_electron_affinity_eV": 4.41}, "film": {"formula": "MgAg", "space_group": "Pm-3m", "lattice_lengths_A": [3.286, 3.286, 3.286], "face": "(110)", "cells_in_the_ending": 1, "outer_planes_before_relaxing": "MgAg, MgAg at 2.3 Å", "on_the_relaxed_bare_face": "each element's outermost atom lies at a depth of 0.0 Å for Mg and 0.3 Å for Ag", "note": "The lattice lengths are the unstrained crystal's, and the bare levels the strained film's.", "bare_work_function_eV": 4.17}, "fit": "6 cells of MgAg(110) on 3 of Cu₂HgGeS₄(001), with [1-11] along [100], in 90.5 Å² and 180 atoms; the film is strained by +2.3% and −3.5% in the plane and +0.2% along its normal", "values": {"electron_barrier_eV": -0.05, "hole_barrier_eV": 1.13, "work_of_separation_J_per_m2": 0.86, "shortest_distance_across_A": 2.55, "interface_dipole_eV": -0.18}, "standard_errors": {"electron_barrier_eV": 0.2, "hole_barrier_eV": 0.2, "interface_dipole_eV": 0.2}, "definitions": {"electron_barrier_eV": "The substrate's conduction edge less the Fermi level.", "hole_barrier_eV": "The Fermi level less the substrate's valence edge.", "work_of_separation_J_per_m2": "The energy to part the interface into two relaxed slabs, with the film still strained.", "shortest_distance_across_A": "The shortest distance between an atom of the substrate and one of the film.", "interface_dipole_eV": "How far joining raises the film's levels against the substrate's, from where a common vacuum level puts them.", "standard_errors": "Rough allowances for tied endings, a field in a slab, charge in r²SCAN's bands or a semimetal's gap on the k-mesh. They aren't statistical, and leave out the method's own error."}, "search": ["the learned potential PET-MAD, with D3's dispersion, relaxed 32 placings, and has a work of separation of 1.01 J/m² for this one", "Cu₂HgGeS₄ ends, before relaxing and in one cell of its face, in Cu, S₂ at 1.2 Å, HgGe at 2.6 Å (the cut goes through a plane of Cu₂, and leaves it partly filled, with Cu)", "MgAg ends, before relaxing and in one cell of its face, in MgAg, MgAg at 2.3 Å"], "other_endings": [], "bonding": "shortest distance across 2.55 Å (Ag–Cu, the film's atom first); contacts within 1.17 times their covalent radii and 0.7 Å of both atoms' shortest: Ag–Cu 6.6 per nm² at 2.55–2.84 Å, Mg–Cu 4.4 per nm² at 2.59–2.73 Å, Mg–S 4.4 per nm² at 2.60–2.68 Å", "structure": {"cell_A": [[5.491, 0.0, 0.0], [0.0, 16.473, 0.0], [0.0, 0.0, 50.4]], "symbols": "Cu S S Hg Ge S S Cu Cu S S Hg Ge S S Cu Cu S S Hg Ge S S Cu Cu S S Hg Ge S S Cu Cu S S Hg Ge S S Cu Cu S S Hg Ge S S Cu Cu S S Hg Ge S S Cu Cu S S Hg Ge S S Cu Cu S S Hg Ge S S Cu Cu S S Hg Ge S S Cu Cu S S Hg Ge S S Cu Cu S S Hg Ge S S Cu Cu S S Hg Ge S S Cu Cu S S Hg Ge S S Cu Cu S S Hg Ge S S Cu Mg Ag Mg Ag Mg Ag Mg Ag Mg Ag Mg Ag Mg Ag Mg Ag Mg Ag Mg Ag Mg Ag Mg Ag Mg Ag Mg Ag Mg Ag Mg Ag Mg Ag Mg Ag Mg Ag Mg Ag Mg Ag Mg Ag Mg Ag Mg Ag Mg Ag Mg Ag Mg Ag Mg Ag Mg Ag Mg Ag", "substrate_atoms": 120, "positions_from_the_learned_potential_A": [[0.0, 2.76, 7.24], [3.84, 1.44, 7.37], [1.67, 4.07, 7.37], [5.49, 16.47, 8.7], [2.75, 2.75, 8.83], [1.49, 1.5, 10.23], [4.0, 3.99, 10.23], [2.75, 16.47, 11.4], [0.0, 2.74, 11.41], [1.24, 4.26, 12.6], [4.26, 1.24, 12.6], [2.75, 2.75, 14.02], [0.0, 0.0, 14.02], [4.26, 4.26, 15.43], [1.24, 1.24, 15.43], [0.0, 2.75, 16.63], [2.75, 0.0, 16.63], [3.98, 1.51, 17.82], [1.51, 3.98, 17.82], [0.0, 0.0, 19.24], [2.75, 2.75, 19.24], [1.51, 1.51, 20.65], [3.98, 3.98, 20.65], [2.75, 0.0, 21.85], [0.0, 2.75, 21.85], [1.24, 4.26, 23.04], [4.26, 1.24, 23.04], [2.75, 2.75, 24.46], [0.0, 0.0, 24.46], [4.26, 4.26, 25.87], [1.24, 1.24, 25.87], [0.04, 2.78, 27.03], [2.75, 0.0, 27.04], [4.0, 1.53, 28.18], [1.5, 4.0, 28.29], [5.48, 16.47, 29.56], [2.75, 2.69, 29.63], [1.64, 1.32, 31.03], [3.98, 3.9, 31.14], [0.25, 2.77, 31.94], [0.0, 8.25, 7.24], [3.84, 6.93, 7.37], [1.67, 9.56, 7.37], [5.49, 5.49, 8.7], [2.75, 8.24, 8.83], [1.49, 6.99, 10.23], [4.0, 9.48, 10.23], [2.75, 5.49, 11.4], [0.0, 8.23, 11.41], [1.24, 9.75, 12.6], [4.26, 6.73, 12.6], [2.75, 8.24, 14.02], [0.0, 5.49, 14.02], [4.26, 9.75, 15.43], [1.24, 6.73, 15.43], [0.0, 8.24, 16.63], [2.75, 5.49, 16.63], [3.98, 7.0, 17.82], [1.51, 9.47, 17.82], [0.0, 5.49, 19.24], [2.75, 8.24, 19.24], [1.51, 7.0, 20.65], [3.98, 9.47, 20.65], [2.75, 5.49, 21.85], [0.0, 8.24, 21.85], [1.24, 9.75, 23.04], [4.26, 6.73, 23.04], [2.75, 8.24, 24.46], [0.0, 5.49, 24.46], [4.26, 9.75, 25.87], [1.24, 6.73, 25.87], [0.0, 8.24, 27.05], [2.75, 5.49, 27.06], [3.98, 7.01, 28.28], [1.5, 9.47, 28.28], [5.43, 5.48, 29.67], [2.74, 8.23, 29.72], [1.57, 6.87, 31.13], [3.92, 9.59, 31.13], [0.01, 8.24, 31.92], [0.0, 13.74, 7.24], [3.84, 12.42, 7.37], [1.67, 15.05, 7.37], [5.49, 10.98, 8.7], [2.75, 13.73, 8.83], [1.49, 12.48, 10.23], [4.0, 14.97, 10.23], [2.75, 10.98, 11.4], [0.0, 13.72, 11.41], [1.24, 15.24, 12.6], [4.26, 12.22, 12.6], [2.75, 13.73, 14.02], [0.0, 10.98, 14.02], [4.26, 15.24, 15.43], [1.24, 12.22, 15.43], [0.0, 13.73, 16.63], [2.75, 10.98, 16.63], [3.98, 12.49, 17.82], [1.51, 14.96, 17.82], [0.0, 10.98, 19.24], [2.75, 13.73, 19.24], [1.51, 12.49, 20.65], [3.98, 14.96, 20.65], [2.75, 10.98, 21.85], [0.0, 13.73, 21.85], [1.24, 15.24, 23.04], [4.26, 12.22, 23.04], [2.75, 13.73, 24.46], [0.0, 10.98, 24.46], [4.26, 15.24, 25.87], [1.24, 12.22, 25.87], [5.45, 13.69, 27.03], [2.74, 10.98, 27.06], [3.98, 12.48, 28.29], [1.49, 14.95, 28.18], [0.03, 10.99, 29.67], [2.73, 13.78, 29.63], [1.5, 12.57, 31.14], [3.84, 15.14, 31.03], [5.23, 13.69, 31.95], [0.92, 6.85, 43.16], [3.67, 6.85, 42.9], [2.75, 8.22, 40.69], [1.84, 5.48, 40.78], [0.92, 6.85, 38.43], [3.67, 6.85, 38.43], [2.76, 8.22, 36.11], [1.92, 5.45, 36.04], [1.23, 6.87, 33.76], [3.99, 6.77, 33.94], [2.75, 4.1, 43.16], [0.01, 4.1, 42.9], [4.59, 5.48, 40.69], [3.67, 2.73, 40.78], [2.75, 4.1, 38.43], [0.01, 4.1, 38.43], [4.64, 5.49, 36.23], [3.62, 2.8, 35.98], [2.85, 4.13, 33.46], [0.13, 4.21, 34.05], [0.92, 15.08, 43.16], [3.67, 15.08, 42.9], [2.75, 16.46, 40.69], [1.84, 13.71, 40.78], [0.92, 15.08, 38.43], [3.67, 15.08, 38.43], [2.75, 16.46, 36.09], [1.91, 13.63, 35.97], [1.06, 15.18, 33.81], [3.82, 14.9, 33.92], [4.58, 1.36, 43.16], [1.84, 1.36, 42.9], [0.92, 2.73, 40.69], [0.01, 16.46, 40.78], [4.58, 1.36, 38.43], [1.84, 1.36, 38.43], [0.89, 2.72, 36.22], [0.0, 0.0, 36.09], [4.44, 1.26, 33.8], [1.68, 1.55, 33.91], [2.75, 12.34, 43.16], [0.01, 12.34, 42.9], [4.59, 13.71, 40.69], [3.67, 10.97, 40.78], [2.75, 12.34, 38.43], [0.01, 12.34, 38.43], [4.64, 13.74, 36.22], [3.6, 11.01, 36.04], [2.67, 12.32, 33.43], [5.39, 12.25, 34.05], [4.58, 9.59, 43.16], [1.84, 9.59, 42.9], [0.92, 10.97, 40.69], [0.01, 8.22, 40.78], [4.58, 9.59, 38.43], [1.84, 9.59, 38.43], [0.88, 10.96, 36.23], [0.01, 8.23, 36.12], [4.29, 9.58, 33.76], [1.52, 9.69, 33.94]], "relaxed_positions_A": [[0.0, 2.76, 7.24], [3.84, 1.44, 7.37], [1.67, 4.07, 7.37], [5.49, 16.47, 8.7], [2.75, 2.75, 8.83], [1.49, 1.5, 10.23], [4.0, 3.99, 10.23], [2.75, 16.47, 11.4], [0.0, 2.74, 11.41], [1.24, 4.26, 12.6], [4.26, 1.24, 12.6], [2.75, 2.75, 14.02], [0.0, 0.0, 14.02], [4.26, 4.26, 15.43], [1.24, 1.24, 15.43], [0.0, 2.75, 16.63], [2.75, 0.0, 16.63], [3.98, 1.51, 17.82], [1.51, 3.98, 17.82], [0.0, 0.0, 19.24], [2.75, 2.75, 19.24], [1.51, 1.51, 20.65], [3.98, 3.98, 20.65], [2.75, 0.0, 21.85], [0.0, 2.75, 21.85], [1.24, 4.26, 23.04], [4.26, 1.24, 23.04], [2.75, 2.75, 24.46], [0.0, 0.0, 24.46], [4.26, 4.26, 25.87], [1.24, 1.24, 25.87], [0.04, 2.78, 27.04], [2.74, -0.0, 27.05], [4.01, 1.52, 28.18], [1.49, 4.01, 28.28], [5.49, 16.47, 29.62], [2.75, 2.69, 29.61], [1.63, 1.36, 31.02], [3.99, 3.88, 31.12], [0.24, 2.76, 32.03], [0.0, 8.25, 7.24], [3.84, 6.93, 7.37], [1.67, 9.56, 7.37], [5.49, 5.49, 8.7], [2.75, 8.24, 8.83], [1.49, 6.99, 10.23], [4.0, 9.48, 10.23], [2.75, 5.49, 11.4], [0.0, 8.23, 11.41], [1.24, 9.75, 12.6], [4.26, 6.73, 12.6], [2.75, 8.24, 14.02], [0.0, 5.49, 14.02], [4.26, 9.75, 15.43], [1.24, 6.73, 15.43], [0.0, 8.24, 16.63], [2.75, 5.49, 16.63], [3.98, 7.0, 17.82], [1.51, 9.47, 17.82], [0.0, 5.49, 19.24], [2.75, 8.24, 19.24], [1.51, 7.0, 20.65], [3.98, 9.47, 20.65], [2.75, 5.49, 21.85], [0.0, 8.24, 21.85], [1.24, 9.75, 23.04], [4.26, 6.73, 23.04], [2.75, 8.24, 24.46], [0.0, 5.49, 24.46], [4.26, 9.75, 25.87], [1.24, 6.73, 25.87], [0.0, 8.24, 27.07], [2.75, 5.49, 27.07], [4.0, 6.99, 28.27], [1.49, 9.48, 28.27], [5.44, 5.48, 29.73], [2.75, 8.24, 29.69], [1.55, 6.92, 31.12], [3.94, 9.54, 31.12], [0.01, 8.23, 32.03], [0.0, 13.74, 7.24], [3.84, 12.42, 7.37], [1.67, 15.05, 7.37], [5.49, 10.98, 8.7], [2.75, 13.73, 8.83], [1.49, 12.48, 10.23], [4.0, 14.97, 10.23], [2.75, 10.98, 11.4], [0.0, 13.72, 11.41], [1.24, 15.24, 12.6], [4.26, 12.22, 12.6], [2.75, 13.73, 14.02], [0.0, 10.98, 14.02], [4.26, 15.24, 15.43], [1.24, 12.22, 15.43], [0.0, 13.73, 16.63], [2.75, 10.98, 16.63], [3.98, 12.49, 17.82], [1.51, 14.96, 17.82], [0.0, 10.98, 19.24], [2.75, 13.73, 19.24], [1.51, 12.49, 20.65], [3.98, 14.96, 20.65], [2.75, 10.98, 21.85], [0.0, 13.73, 21.85], [1.24, 15.24, 23.04], [4.26, 12.22, 23.04], [2.75, 13.73, 24.46], [0.0, 10.98, 24.46], [4.26, 15.24, 25.87], [1.24, 12.22, 25.87], [5.45, 13.7, 27.04], [2.74, 10.98, 27.07], [4.0, 12.46, 28.28], [1.48, 14.95, 28.18], [0.05, 10.99, 29.73], [2.74, 13.78, 29.61], [1.5, 12.59, 31.13], [3.86, 15.11, 31.02], [5.25, 13.7, 32.03], [0.92, 6.85, 43.27], [3.67, 6.85, 43.0], [2.76, 8.23, 40.79], [1.84, 5.48, 40.89], [0.92, 6.85, 38.53], [3.67, 6.85, 38.53], [2.75, 8.23, 36.21], [1.93, 5.45, 36.13], [1.34, 6.87, 33.78], [4.1, 6.75, 34.01], [2.75, 4.11, 43.27], [0.01, 4.11, 43.0], [4.59, 5.48, 40.79], [3.67, 2.74, 40.89], [2.75, 4.11, 38.53], [0.01, 4.11, 38.53], [4.65, 5.48, 36.33], [3.62, 2.82, 36.07], [2.94, 4.14, 33.49], [0.2, 4.23, 34.12], [0.92, 15.09, 43.27], [3.67, 15.09, 43.0], [2.76, 16.46, 40.79], [1.84, 13.72, 40.89], [0.92, 15.09, 38.53], [3.67, 15.09, 38.53], [2.75, 16.46, 36.17], [1.89, 13.63, 36.07], [1.04, 15.21, 33.9], [3.8, 14.85, 33.97], [4.58, 1.36, 43.27], [1.84, 1.36, 43.0], [0.93, 2.74, 40.79], [0.01, 16.46, 40.89], [4.58, 1.36, 38.53], [1.84, 1.36, 38.53], [0.89, 2.71, 36.32], [0.01, -0.01, 36.24], [4.46, 1.24, 33.9], [1.7, 1.6, 33.97], [2.75, 12.34, 43.27], [0.01, 12.34, 43.0], [4.59, 13.72, 40.79], [3.67, 10.97, 40.89], [2.75, 12.35, 38.53], [0.01, 12.35, 38.53], [4.62, 13.74, 36.32], [3.58, 11.01, 36.13], [2.57, 12.31, 33.48], [5.31, 12.23, 34.12], [4.58, 9.6, 43.27], [1.84, 9.6, 43.0], [0.93, 10.97, 40.79], [0.01, 8.23, 40.89], [4.58, 9.6, 38.53], [1.84, 9.6, 38.53], [0.86, 10.97, 36.33], [0.01, 8.23, 36.2], [4.17, 9.59, 33.79], [1.41, 9.7, 34.01]], "largest_force_eV_per_A": 0.033}, "notes_on_the_results": {"known_limit": "Against measurements of liquid metals on crystals with a gap, this method's works of separation did worse than predicting no change. They are those of ideal, clean faces, and can be many times the measured ones, above all on diamond, SiC and nitrides. Our DFT code often warns that a k-mesh, which is shifted off Γ, lacks the crystal's symmetry. For 107 bulk crystals with that warning, the HSE06 gaps were within 0.1 eV of VASP's. Its effect on the slabs is untested. ", "warnings": ["Cu₂HgGeS₄'s bare levels, and so the dipole, are those of its partly filled plane, and may be far from a real surface's. So may the line-up, where the crystals hardly bond.", "The Fermi level has reached r²SCAN's own conduction band, whose carriers hold it back, so the barriers are less sure. The edges are read just behind the relaxed atoms.", "A negative barrier's size isn't reliable, since the edges were corrected after the charge had settled, and the k-mesh misses the band's extremum. It means that there is little or no barrier, and that the other is about the gap."]}, "run_times": ["structure search with the learned potential PET-MAD and D3 (180 atoms): 229 s on 16 vCPUs (Intel Xeon).", "r²SCAN+rVV10 potentials and edges of a bulk crystal in our DFT code (8 atoms): 6 s on 16 vCPUs (AMD EPYC).", "HSE06 band edges of a bulk crystal in our DFT code (8 atoms): 14 s on 16 vCPUs (AMD EPYC).", "r²SCAN+rVV10 relaxation of a slab in our DFT code, 3 runs (60 to 180 atoms): 43 to 1,159 s each on 16 vCPUs (Intel Xeon).", "r²SCAN+rVV10 single point of a slab in our DFT code, 3 runs (60 to 180 atoms): 33 to 475 s each on 16 vCPUs (AMD EPYC, Intel Xeon)."]}